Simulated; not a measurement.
{"formula": "Ho4OsBr4", "space_group": "C2/c", "property": "Bader charges", "method": {"name": "r²SCAN+rVV10, with Bader's analysis of the density", "program": "our DFT code", "known_error": "In our tests on ten compounds of lanthanides with 4f in the core, our DFT code's charge on the lanthanide was 0.03 to 0.08 e higher than VASP's, and no other element's differed by more."}, "notes": ["A Bader charge is not an oxidation state: in a salt it's usually smaller, and in an alloy it also counts how the atoms share the space.", "Our own script averages the atoms' charges, and gives any maximum of the density on a bond between two like atoms of a non-metal or metalloid to those atoms.", "The values leave out spin–orbit coupling.", "The remaining notes are on the crystal's structure and ground state.", "Ho is calculated as trivalent, with its 4f electrons held in the core, so their moment and levels are left out. Its PAW file is pslibrary's, regenerated with an added f projector that was set by agreement with VASP.", "With spin–orbit coupling a gap in r²SCAN+rVV10 is usually too narrow, so it needn't be nearer the real one than the gap without.", "The ground state's values with spin–orbit coupling are our DFT code's without it, plus the changes that VASP finds in r²SCAN, since our DFT code can't add it with our PAW files that hold 4f electrons in the core."], "caution": "The crystal's structure or ground state is in some doubt; see the notes after the results.", "values": {"mean_charges_e": {"Ho": 1.53, "Os": -2.98, "Br": -0.79}, "mean_basin_volumes_Å3": {"Ho": 17.9, "Os": 34.0, "Br": 34.0}}, "structure": {"cell": {"a": 12.424, "b": 12.309, "c": 6.495, "beta": 90.92}, "sites": [["Ho", "8f", 0.0763, 0.1755, 0.4901], ["Ho", "8f", 0.1744, 0.0763, 0.0098], ["Os", "4e", 0, 0.9945, 0.25], ["Br", "8f", 0.1179, 0.3042, 0.0917], ["Br", "8f", 0.1935, 0.3884, 0.5937]], "relaxed_in": "r²SCAN+rVV10", "starting_structure": "a guess, made by putting other elements into another crystal's structure, and relaxing or resizing it with learned potentials"}, "ground_state": {"method": "r²SCAN+rVV10", "program": "our DFT code", "energy_above_hull_meV_per_atom": 0, "magnetic_order_without_4f_moments": "none"}, "notes_on_the_results": {"notes": ["The basins leave out 3% of the cell, where the density is under 0.001 electrons per bohr³.", "The remaining notes are on the crystal's structure and ground state.", "The ground state's band edges weren't searched for again with spin–orbit coupling, so its gap with that may be too wide.", "At its size, the gap in r²SCAN+rVV10 is typically 20 to 40% too narrow, by our tests, and can be under half the real one."]}, "run_times": {"this_property": ["Our DFT code, r²SCAN+rVV10 single point with Bader charges (18 atoms, 72 k-points): 31 s on 16 vCPUs (Intel Xeon)."]}}